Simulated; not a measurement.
{"formula": "Fr5AgCl4", "space_group": "I4/mmm", "property": "relaxed structure and formation energy", "method": {"name": "r²SCAN+rVV10", "program": "dft", "known_error": "On compounds with a large volume per atom in our tests, it missed measured formation enthalpies by 0.06 eV per atom and volumes by 1.7% on average."}, "notes": ["A learned potential took the relaxation's first steps, and DFT finished it. No distortion of lower symmetry was looked for, except any that an order of spins or orbitals brings, so the crystal may be unstable against one.", "The values with spin–orbit coupling rest on a further run, with no atom moved. All the others leave it out.", "The hull is built from a list of measured and predicted phases of these elements, in the same method. Most of those were relaxed by a learned potential and then loosely by DFT, which in a few left the potential's cell as it was.", "A label such as Fr1 counts that element's sites, in the structure's order.", "The formation energy is relative to bcc Fr (a calculated form, as the solid has never been made), fcc Ag and Cl₂ molecules.", "Our list of phases has no other structure of this formula, so none was compared.", "Nearly all the compounds of Fr from which the hull is built are copies of like elements' compounds, so a missing competing phase is likelier than usual.", "Francium has no stable isotope, so this crystal is radioactive.", "r²SCAN+rVV10 puts Cu's and Ag's filled d levels too high, so such a compound's gap is typically 1 to 2 eV too narrow, and can close."], "structure": {"cell": {"a": 5.045, "c": 35.731}, "sites": [["Fr", "2a", 0, 0, 0], ["Fr", "4e", 0, 0, 0.2], ["Fr", "4e", 0, 0, 0.3968], ["Ag", "2b", 0, 0, 0.5], ["Cl", "4e", 0, 0, 0.1006], ["Cl", "4e", 0, 0, 0.2985]], "relaxed_in": "r²SCAN+rVV10", "before_relaxation": {"source": "a guess, made by putting other elements into another crystal's structure, with its cell estimated from like compounds, by learned potentials and a fit to DFT's volumes", "space_group": "I4/mmm", "cell": {"a": 5.106, "c": 36.178}, "sites": [["Fr", "2a", 0, 0, 0], ["Fr", "4e", 0, 0, 0.2008], ["Fr", "4e", 0, 0, 0.3963], ["Ag", "2b", 0, 0, 0.5], ["Cl", "4e", 0, 0, 0.1023], ["Cl", "4e", 0, 0, 0.2989]]}}, "values": {"formation_energy_eV_per_atom": -1.711, "energy_above_hull_meV_per_atom": 102, "band_gap_eV": 1.22, "gap_is_direct": true, "least_direct_gap_eV": 1.22, "density_g_per_cm3": 4.98, "volume_Å3_per_atom": 45.47, "magnetic_order": "none", "formation_energy_with_spin_orbit_eV_per_atom": -1.713, "band_gap_with_spin_orbit_eV": 1.2, "least_direct_gap_with_spin_orbit_eV": 1.2, "dimensions_of_bonding": 3, "is_polar": false, "nearest_neighbours_Å": {"Fr–Cl": 3.51, "Fr–Ag": 3.57}, "neighbours": {"Fr1": "4 Ag at 3.57 Å and 2 Cl at 3.60 Å", "Fr2": "6 Cl (1 at 3.52, 1 at 3.55 and 4 at 3.57 Å) [FrCl₆ octahedron]", "Fr3": "5 Cl (1 at 3.51 and 4 at 3.57 Å) and 1 Ag at 3.69 Å", "Ag": "6 Fr (4 at 3.57 and 2 at 3.69 Å) [octahedron]", "Cl1": "6 Fr (1 at 3.55, 4 at 3.57 and 1 at 3.60 Å)", "Cl2": "6 Fr (1 at 3.51, 1 at 3.52 and 4 at 3.57 Å)"}, "lowest_mixture_of_other_formulas": [{"formula": "FrCl", "space_group": "Pm-3m", "share_of_atoms": 0.8, "formation_energy_eV_per_atom": -2.266, "structure_is_by_analogy": true}, {"formula": "Ag", "share_of_atoms": 0.1}, {"formula": "Fr", "share_of_atoms": 0.1}], "energy_above_that_mixture_meV_per_atom": 102}, "notes_on_the_results": {"notes": ["The relaxed crystal is itself among the listed phases, one built by analogy with a form of Cs₅AgCl₄.", "No moments survive from a start with parallel spins.", "The band gap is direct, at the zone-boundary point k = (0.5, 0, 0.5). Here k is in the reciprocal axes of the conventional cell."]}, "run_times": {"relaxation_and_ground_state": ["The learned potential PET-MAD, first guess at the structure, which DFT may not use (10 atoms): 13 s on 4 vCPUs (Intel Xeon).", "r²SCAN+rVV10 single point, 2 runs (10 atoms, 25 k-points): 43 s (spin-polarised) and 44 s on 4 vCPUs.", "r²SCAN+rVV10 relaxation (10 atoms, 25 k-points, 6 steps): 3.4 min on 4 vCPUs (Intel Xeon).", "r²SCAN+rVV10 relaxation (10 atoms, 128 k-points, 2 steps): 43 s on 16 vCPUs (Intel Xeon).", "r²SCAN+rVV10 single point with band energies, 2 runs (10 atoms, 25 k-points): 53 s (bands at 13 k-points) and 65 s (bands at 29 k-points) on 4 vCPUs (Intel Xeon).", "r²SCAN+rVV10+SOC single point with band energies (10 atoms, 25 k-points, bands at 8 k-points): 55 s on 16 vCPUs (Intel Xeon).", "Together these used 54 vCPU-minutes."]}}